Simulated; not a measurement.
{"material": "Pm-3m Ti₃InN(111) on P-3m1 ZrSe₂(0001)", "family": "metals on semiconductors and insulators", "design": {"substrate": "ZrSe2", "film": "Ti3InN", "fit": 1}, "method": "One abrupt interface between two stoichiometric slabs in vacuum, at 0 K, with the film strained to the substrate. Indices are on the axes of each space group's standard setting. Each crystal was relaxed beforehand in r²SCAN+rVV10 in VASP. The learned potential PET-MAD ranked its faces and endings, and with D3 chose the arrangement, and but for magnetic metals and some other magnets set the film's thinning and inner displacements and each slab's far face, which DFT holds as they are. r²SCAN+rVV10 in our DFT code (PAW, 480 eV, dipole correction) relaxed up to 6 Å on each side of the interface, and the same atoms of each slab alone, for up to three pairs of endings. The values are those of the pair with the highest work of separation less the cost of its two cuts, which is the potential's less what the bare slabs gain in DFT. Band edges are those of the unstrained bulk crystals in HSE06, plus any spin–orbit shift from r²SCAN in VASP, lined up by the atoms' potentials in each slab's middle, and followed to the interface along any field there.", "check_against_measurements": {"summary": "The barriers were compared with published measurements on 249 pairs, whatever face was measured and with a pair's two barriers related by its measured gap, and were 0.45 eV off for electrons and 0.53 for holes (root mean square), with the largest misses on wide gaps. Their differences between two substrates under one metal beat predicting none, though for electrons only narrowly without the gaps of over 5 eV, but those between two metals on one substrate didn't: they were 0.44 eV off against 0.38, though 70% of those measured at 0.2 eV or more had the right sign. The works were compared with those of 62 pairs, mostly from liquid drops on ceramics or glass and then raised by 28% (the median by which the solid metals' calculated surface energies exceed their liquids' measured surface tensions), and were 0.76 J/m² too high on average, most of all on nitrides, SiC and diamond, and their differences were worse than predicting none (1.04 against 0.54 J/m²). The dipole is unchecked. Where two metals' barriers were calculated to differ by 0.65 eV or more, the measured difference was typically a third of that, so a ranking of metals is the calculation's, and may not hold in real contacts. The 25 electron barriers that were calculated at 0.6 eV or less, with 1.5 eV or more for holes, were 0.5 eV too low on average. About a fifth of the library was added after this comparison: most of its magnets, ordered alloys and semimetals, every crystal of over 24 atoms, and those with Pr, Nd or a noble gas. Eleven electron barriers with those metals, seven of them Cr's, were then 0.77 eV off, or 0.43 without Cr on BN, which was 2.2 eV too low. Three more were stopped unfinished.", "properties": {"electron barrier": {"bar": "missed, with an error in a change of substrate of 0.63 eV, against a bar of 0.40 and 1.31 for predicting no change", "least_change_taken_as_resolved": "0.65 eV"}, "hole barrier": {"bar": "missed, with an error in a change of substrate of 0.80 eV, against a bar of 0.40 and 1.71 for predicting no change", "least_change_taken_as_resolved": "0.8 eV"}}, "failed": {"a barrier's change between two metals on one substrate": "an error of 0.44 eV, against a bar of 0.40 and 0.38 for predicting no change", "work of separation": "an error in a change of 1.04 J/m², against a bar of 0.45 and 0.54 for predicting no change"}}, "known_limit": "Against measurements of liquid metals on crystals with a gap, this method's works of separation did worse than predicting no change. They are those of ideal, clean faces, and can be many times the measured ones, above all on diamond, SiC and nitrides.", "warnings": ["Nothing tests how far the two crystals would react in time, or whether this interface could be grown. Other faces, endings or oxygen contents can give very different values."], "caution": "Some of these results are doubtful; see the notes after them.", "substrate": {"formula": "ZrSe2", "space_group": "P-3m1", "lattice_lengths_A": [3.796, 3.796, 6.192], "face": "(0001)", "cells_in_the_ending": 1, "outer_planes_before_relaxing": "Se, Zr at 1.6 Å", "on_the_relaxed_bare_face": "each element's outermost atom lies at a depth of 0.0 Å for Se and 1.6 Å for Zr", "hse06_gap_eV": 0.85, "r2scan_rvv10_gap_without_spin_orbit_coupling_eV": 0.6, "spin_orbit_coupling_included": true, "bare_ionisation_energy_eV": 5.94, "bare_electron_affinity_eV": 5.1}, "film": {"formula": "Ti3InN", "space_group": "Pm-3m", "lattice_lengths_A": [4.179, 4.179, 4.179], "face": "(111)", "cells_in_the_ending": 1, "outer_planes_before_relaxing": "Ti₃In, N at 1.2 Å, Ti₃In at 2.4 Å", "on_the_relaxed_bare_face": "each element's outermost atom lies at a depth of 0.0 Å for In, 0.5 Å for Ti and 1.6 Å for N", "note": "The lattice lengths are the unstrained crystal's, and the bare levels the strained film's.", "bare_work_function_eV": 4.57}, "fit": "3 cells of Ti₃InN(111) on 7 of ZrSe₂(0001), with [1-21] along [5-4-10], in 87.3 Å² and 159 atoms; the film is strained by −1.9% and −1.9% in the plane and +2.2% along its normal", "values": {"electron_barrier_eV": 0.13, "hole_barrier_eV": 0.71, "work_of_separation_J_per_m2": 1.49, "shortest_distance_across_A": 2.48, "interface_dipole_eV": -0.66}, "standard_errors": {"electron_barrier_eV": 0.2, "hole_barrier_eV": 0.2, "interface_dipole_eV": 0.2}, "definitions": {"electron_barrier_eV": "The substrate's conduction edge less the Fermi level.", "hole_barrier_eV": "The Fermi level less the substrate's valence edge.", "work_of_separation_J_per_m2": "The energy to part the interface into two relaxed slabs, with the film still strained.", "shortest_distance_across_A": "The shortest distance between an atom of the substrate and one of the film.", "interface_dipole_eV": "How far joining raises the film's levels against the substrate's, from where a common vacuum level puts them.", "standard_errors": "Rough allowances for tied endings, a field in a slab, charge in r²SCAN's bands or a semimetal's gap on the k-mesh. They aren't statistical, and leave out the method's own error."}, "search": ["the learned potential PET-MAD, with D3's dispersion, relaxed 32 placings of 2 pairs of endings, and has a work of separation of 1.70 J/m² for this one", "ZrSe₂ ends, before relaxing and in one cell of its face, in Se, Zr at 1.6 Å", "Ti₃InN ends, before relaxing and in one cell of its face, in Ti₃In, N at 1.2 Å, Ti₃In at 2.4 Å"], "other_endings": ["in the same DFT with Ti₃InN ending in N, Ti₃In at 1.2 Å, N at 2.4 Å, which ranks 0.99 J/m² behind: electron barrier 0.14 eV, hole barrier 0.70 eV, dipole −0.37 eV and work of separation 0.49 J/m², with a bare work function of 4.87 eV for Ti₃InN and N–Se nearest across (its joined cell's furthest atom, of N, moved 0.49 Å; less sure, for charge in r²SCAN's own bands)"], "bonding": "shortest distance across 2.48 Å (Ti–Se, the film's atom first); contacts within 1.17 times their covalent radii and 0.7 Å of both atoms' shortest: Ti–Se 20.6 per nm² at 2.48–3.08 Å, In–Se 3.4 per nm² at 2.95–2.97 Å", "structure": {"cell_A": [[-1.898, 9.862, 0.0], [-7.592, -6.575, 0.0], [0.0, 0.0, 48.0]], "symbols": "Se Zr Se Se Zr Se Se Zr Se Se Zr Se Se Zr Se Se Zr Se Se Zr Se Se Zr Se Se Zr Se Se Zr Se Se Zr Se Se Zr Se Se Zr Se Se Zr Se Se Zr Se Se Zr Se Se Zr Se Se Zr Se Se Zr Se Se Zr Se Se Zr Se Se Zr Se Se Zr Se Se Zr Se Se Zr Se Se Zr Se Se Zr Se Se Zr Se N Ti Ti Ti In N Ti Ti Ti In N Ti Ti Ti In N Ti Ti Ti In N Ti Ti Ti In N Ti Ti Ti In N Ti Ti Ti In N Ti Ti Ti In N Ti Ti Ti In N Ti Ti Ti In N Ti Ti Ti In N Ti Ti Ti In N Ti Ti Ti In N Ti Ti Ti In N Ti Ti Ti In", "substrate_atoms": 84, "positions_from_the_learned_potential_A": [[-3.79, -2.19, 6.71], [-5.7, -3.3, 8.27], [-5.7, -1.09, 9.83], [-3.8, -2.19, 12.85], [-5.69, -3.29, 14.41], [-5.69, -1.1, 15.98], [-3.8, -2.19, 19.04], [-5.69, -3.29, 20.61], [-5.69, -1.1, 22.17], [-3.79, -2.17, 24.88], [-5.61, -3.27, 26.45], [-5.61, -1.23, 28.19], [-5.69, 1.1, 6.71], [-7.6, -0.01, 8.27], [-7.59, 2.19, 9.83], [-5.69, 1.1, 12.85], [-7.59, -0.0, 14.41], [-7.59, 2.19, 15.98], [-5.69, 1.1, 19.04], [-7.59, -0.0, 20.61], [-7.59, 2.19, 22.17], [-5.78, 1.17, 25.14], [-7.6, 0.01, 26.68], [-7.61, 2.18, 28.38], [-1.9, 1.1, 6.71], [-3.8, -0.01, 8.27], [-3.8, 2.19, 9.83], [-1.9, 1.1, 12.85], [-3.8, -0.0, 14.41], [-3.8, 2.19, 15.98], [-1.9, 1.1, 19.04], [-3.8, -0.0, 20.61], [-3.8, 2.19, 22.17], [-1.84, 1.34, 25.47], [-3.84, -0.05, 26.46], [-4.07, 1.79, 28.46], [-3.79, 4.38, 6.71], [-5.7, 3.28, 8.27], [-5.7, 5.48, 9.83], [-3.8, 4.38, 12.85], [-5.69, 3.29, 14.41], [-5.69, 5.48, 15.98], [-3.8, 4.38, 19.04], [-5.69, 3.29, 20.61], [-5.69, 5.48, 22.17], [-3.64, 4.22, 25.5], [-5.7, 3.3, 26.81], [-5.61, 5.7, 28.2], [-7.59, 4.38, 6.71], [-1.9, 9.85, 8.27], [-7.59, -4.38, 9.83], [-7.59, 4.38, 12.85], [0.0, 0.0, 14.41], [-7.59, -4.38, 15.98], [-7.59, 4.38, 19.04], [0.0, 0.0, 20.61], [-7.59, -4.38, 22.17], [-7.55, 4.29, 25.16], [-7.58, -6.54, 26.75], [-7.1, -4.39, 28.45], [-7.59, -2.19, 6.71], [-1.9, 3.28, 8.27], [-1.9, 5.48, 9.83], [-7.59, -2.19, 12.85], [-1.9, 3.29, 14.41], [-1.9, 5.48, 15.98], [-7.59, -2.19, 19.04], [-1.9, 3.29, 20.61], [-1.9, 5.48, 22.17], [-7.82, -2.25, 25.44], [-1.91, 3.3, 27.6], [-2.08, 5.94, 28.42], [-1.9, 7.67, 6.71], [-3.8, 6.57, 8.27], [-1.9, -1.09, 9.83], [-1.9, 7.67, 12.85], [-3.8, 6.57, 14.41], [-1.9, -1.1, 15.98], [-1.9, 7.67, 19.04], [-3.8, 6.57, 20.61], [-1.9, -1.1, 22.17], [-1.82, 7.77, 25.13], [-3.82, 6.66, 26.45], [-2.08, -1.09, 28.19], [-6.96, -1.06, 41.29], [-2.55, -1.07, 40.45], [-5.38, 6.09, 40.46], [-5.36, -1.61, 40.46], [-6.33, -4.35, 40.3], [-3.8, -2.15, 39.15], [-5.06, -3.25, 37.91], [-4.11, -0.52, 37.9], [-7.91, -3.8, 37.91], [-6.96, -1.06, 37.88], [-6.33, -4.34, 36.69], [-7.59, -5.44, 35.46], [-6.64, -2.7, 35.45], [-6.64, 4.97, 35.46], [-3.79, -2.16, 35.46], [-6.89, -1.04, 34.24], [-2.56, -1.08, 32.9], [-5.38, 6.11, 32.9], [-5.34, -1.62, 32.91], [-6.29, -4.34, 32.96], [-3.8, -2.14, 31.56], [-5.05, -3.15, 30.17], [-7.88, 3.8, 30.39], [-7.98, -3.75, 30.68], [-7.02, -1.05, 30.71], [-1.27, 0.04, 41.29], [-6.35, 3.31, 40.45], [-7.28, 0.61, 40.46], [-9.15, 2.77, 40.46], [-2.54, 6.61, 40.3], [-7.59, 2.23, 39.15], [-8.86, 1.13, 37.91], [-7.91, 3.87, 37.9], [-4.12, 7.16, 37.91], [-1.27, 0.04, 37.88], [-2.53, 6.61, 36.69], [-3.79, 5.51, 35.46], [-2.84, 8.26, 35.45], [-8.54, -0.51, 35.46], [-7.59, 2.23, 35.46], [-1.29, -0.02, 34.24], [-6.32, 3.31, 33.02], [-7.29, 0.6, 33.02], [-9.16, 2.79, 33.03], [-2.55, 6.64, 32.97], [-7.59, 2.24, 31.78], [-8.82, 1.19, 30.43], [-2.22, 4.88, 30.67], [-4.2, 7.13, 30.18], [-1.24, 0.1, 30.71], [-5.06, 4.42, 41.29], [-8.24, -2.17, 40.45], [-1.59, 1.71, 40.46], [-3.46, 3.87, 40.46], [-4.43, 1.13, 40.3], [-1.9, 3.32, 39.15], [-3.16, 2.23, 37.91], [-2.21, 4.96, 37.9], [-6.02, 1.68, 37.91], [-5.07, 4.42, 37.88], [-4.43, 1.14, 36.69], [-5.69, 0.04, 35.46], [-4.74, 2.78, 35.45], [-2.85, 0.58, 35.46], [-1.89, 3.32, 35.46], [-5.11, 4.48, 34.24], [-8.21, -2.12, 33.13], [-1.56, 1.67, 33.14], [-3.51, 3.88, 33.14], [-4.44, 1.11, 32.97], [-1.89, 3.34, 31.99], [-3.07, 2.27, 30.68], [-4.04, -0.56, 30.16], [-6.07, 1.71, 30.41], [-5.02, 4.37, 30.7]], "relaxed_positions_A": [[-3.79, -2.19, 6.71], [-5.7, -3.3, 8.27], [-5.7, -1.09, 9.83], [-3.8, -2.19, 12.85], [-5.69, -3.29, 14.41], [-5.69, -1.1, 15.98], [-3.8, -2.19, 19.04], [-5.69, -3.29, 20.61], [-5.69, -1.1, 22.17], [-3.79, -2.18, 24.9], [-5.64, -3.24, 26.47], [-5.61, -1.22, 28.19], [-5.69, 1.1, 6.71], [-7.6, -0.01, 8.27], [-7.59, 2.19, 9.83], [-5.69, 1.1, 12.85], [-7.59, 0.0, 14.41], [-7.59, 2.19, 15.98], [-5.69, 1.1, 19.04], [-7.59, 0.0, 20.61], [-7.59, 2.19, 22.17], [-5.77, 1.15, 25.16], [-7.64, -0.02, 26.68], [-7.6, 2.16, 28.43], [-1.9, 1.1, 6.71], [-3.8, -0.01, 8.27], [-3.8, 2.19, 9.83], [-1.9, 1.1, 12.85], [-3.8, 0.0, 14.41], [-3.8, 2.19, 15.98], [-1.9, 1.1, 19.04], [-3.8, 0.0, 20.61], [-3.8, 2.19, 22.17], [-1.85, 1.29, 25.38], [-3.81, -0.04, 26.48], [-4.05, 1.84, 28.48], [-3.79, 4.38, 6.71], [-5.7, 3.28, 8.27], [-5.7, 5.48, 9.83], [-3.8, 4.38, 12.85], [-5.69, 3.29, 14.41], [-5.69, 5.48, 15.98], [-3.8, 4.38, 19.04], [-5.69, 3.29, 20.61], [-5.69, 5.48, 22.17], [-3.66, 4.23, 25.39], [-5.66, 3.28, 26.79], [-5.63, 5.68, 28.2], [-7.59, 4.38, 6.71], [-1.9, 9.85, 8.27], [-7.59, -4.38, 9.83], [-7.59, 4.38, 12.85], [0.0, 0.0, 14.41], [-7.59, -4.38, 15.98], [-7.59, 4.38, 19.04], [0.0, 0.0, 20.61], [-7.59, -4.38, 22.17], [-7.56, 4.3, 25.17], [-7.58, -6.49, 26.76], [-7.17, -4.4, 28.46], [-7.59, -2.19, 6.71], [-1.9, 3.28, 8.27], [-1.9, 5.48, 9.83], [-7.59, -2.19, 12.85], [-1.9, 3.29, 14.41], [-1.9, 5.48, 15.98], [-7.59, -2.19, 19.04], [-1.9, 3.29, 20.61], [-1.9, 5.48, 22.17], [-7.81, -2.26, 25.37], [-1.92, 3.29, 27.45], [-2.05, 5.88, 28.43], [-1.9, 7.67, 6.71], [-3.8, 6.57, 8.27], [-1.9, -1.09, 9.83], [-1.9, 7.67, 12.85], [-3.8, 6.57, 14.41], [-1.9, -1.1, 15.98], [-1.9, 7.67, 19.04], [-3.8, 6.57, 20.61], [-1.9, -1.1, 22.17], [-1.85, 7.76, 25.14], [-3.83, 6.6, 26.47], [-2.07, -1.11, 28.2], [-6.97, -1.05, 41.37], [-2.55, -1.07, 40.53], [-5.39, 6.1, 40.54], [-5.36, -1.61, 40.54], [-6.33, -4.34, 40.39], [-3.8, -2.15, 39.23], [-5.06, -3.24, 37.99], [-4.12, -0.51, 37.98], [-7.92, -3.79, 37.99], [-6.97, -1.05, 37.96], [-6.33, -4.34, 36.77], [-7.59, -5.44, 35.54], [-6.64, -2.7, 35.53], [-6.65, 4.97, 35.54], [-3.8, -2.15, 35.54], [-6.9, -1.04, 34.29], [-2.55, -1.09, 32.98], [-5.38, 6.11, 32.99], [-5.33, -1.61, 32.99], [-6.3, -4.33, 32.99], [-3.79, -2.14, 31.62], [-5.01, -3.15, 30.24], [-7.88, 3.83, 30.46], [-7.96, -3.74, 30.71], [-7.02, -1.05, 30.78], [-1.27, 0.04, 41.37], [-6.35, 3.32, 40.53], [-7.29, 0.62, 40.54], [-9.16, 2.78, 40.54], [-2.54, 6.62, 40.39], [-7.6, 2.23, 39.23], [-8.86, 1.14, 37.99], [-7.91, 3.87, 37.98], [-4.12, 7.16, 37.99], [-1.27, 0.04, 37.96], [-2.53, 6.62, 36.77], [-3.8, 5.52, 35.54], [-2.85, 8.26, 35.53], [-8.54, -0.51, 35.54], [-7.59, 2.23, 35.54], [-1.28, -0.01, 34.29], [-6.33, 3.32, 33.09], [-7.28, 0.62, 33.1], [-9.15, 2.78, 33.09], [-2.54, 6.63, 32.99], [-7.59, 2.24, 31.81], [-8.84, 1.19, 30.52], [-2.22, 4.9, 30.71], [-4.21, 7.15, 30.23], [-1.23, 0.1, 30.77], [-5.07, 4.43, 41.37], [-8.25, -2.16, 40.53], [-1.59, 1.71, 40.54], [-3.46, 3.87, 40.54], [-4.44, 1.14, 40.39], [-1.9, 3.33, 39.23], [-3.17, 2.24, 37.99], [-2.22, 4.97, 37.98], [-6.02, 1.69, 37.99], [-5.07, 4.42, 37.96], [-4.43, 1.14, 36.77], [-5.7, 0.04, 35.54], [-4.74, 2.78, 35.53], [-2.85, 0.59, 35.54], [-1.9, 3.33, 35.54], [-5.1, 4.48, 34.29], [-8.22, -2.14, 33.21], [-1.57, 1.68, 33.21], [-3.48, 3.88, 33.21], [-4.43, 1.11, 33.0], [-1.89, 3.33, 32.0], [-3.07, 2.25, 30.72], [-4.05, -0.6, 30.2], [-6.04, 1.69, 30.51], [-5.01, 4.36, 30.77]], "largest_force_eV_per_A": 0.058}, "notes_on_the_results": {"warnings": ["The Fermi level has reached r²SCAN's own conduction band, whose carriers hold it back, so the barriers are less sure. The edges are read just behind the relaxed atoms."]}, "run_times": ["structure search with the learned potential PET-MAD and D3 (159 atoms): 314 s on 16 vCPUs (AMD EPYC).", "r²SCAN+rVV10 potentials and edges of a bulk crystal in our DFT code (3 atoms): 6 s on 16 vCPUs (AMD EPYC).", "HSE06 band edges of a bulk crystal in our DFT code (3 atoms): 7 s on 16 vCPUs (AMD EPYC).", "r²SCAN+rVV10 relaxation of a slab in our DFT code, 5 runs (75 to 159 atoms): 76 to 1,167 s each on 16 vCPUs (AMD EPYC).", "r²SCAN+rVV10 single point of a slab in our DFT code, 2 runs (159 atoms): 223 to 298 s each on 60 vCPUs (AMD EPYC, Intel Xeon).", "r²SCAN+rVV10 single point of a slab in our DFT code, 3 runs (75 to 84 atoms): 76 to 118 s each on 16 vCPUs (AMD EPYC, Intel Xeon)."]}